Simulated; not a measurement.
{"series": "Thermal ALD from Ni(CH2CHCH2)Cp and Al(N(CH3)2)3 and then H2", "what_changes": "the film or its face", "about": "These values are gathered from the members' own records, and the series may have further members that aren't given here. A pair of members is compared in the methods that have both. The methods disagree on it if two put it in opposite orders, each by more than any stated margin, and it's otherwise too close to tell if one is within that margin. Signs are counted likewise. A percentage is null where the mean size is within the margin. Agreement between methods doesn't show that they're right.", "quantities": [{"quantity": "the lowest temperature at which the precursor by itself goes on depositing its metal, or a carbide, nitride, oxide or phosphide of it, in K", "methods_and_checks": ["Our own mean-field simulations of thermal ALD on one face of the film, every 25 °C from 50 to 650 °C, with rate constants from plane-wave DFT: rev-vdW-DF2's structures and vibrations, and each functional's single points. Doses are 10 Pa of the precursor for 2 s and 100 Pa of each co-reactant for 10 s. optB88-vdW is close kin to rev-vdW-DF2, and RPBE has no dispersion, which can give a molecule a false barrier to landing. The model has only the film's own surface and buries free carbon only where a quantity says so, so it can miss the decomposition that ends a real window. It assumes that by-products never return, so that an uphill cycle can run, that a dose of Si or B limits itself, and that just one layer of a compound film can react in a cycle, and mixes freely. It also assumes that H and a co-reactant's own species don't crowd the precursor's, though in DFT's layers they do. Many windows rest on that, so a note gives rev-vdW-DF2's value with shared crowding where it differs. Each cycle has its own list of steps, whose choice can change a carbon-bearing precursor's growth hundreds of times, and decide whether there is any. A full layer can jam, since a step's products need their whole size in it, which can give a false lack of growth. Growth can be very sensitive to those sizes: making one residue 7% smaller cut one cycle's a hundredfold, and giving fragments that differ only in H their own sizes, in place of one, moved some onsets by over 200 K, in several functionals alike. Growth counts as the film's where it's near its composition, the precursor doesn't go on depositing with its residues, and no one foreign solid stays favoured, with over one atom a nm² of its foreign elements on the face, through all the doses (in unlimited growth, the precursor's) of the last cycle, or of most of the last ones where they swing. One usually is after some dose, so a real film may be impure. Growth doesn't count as self-limited where a longer dose of the precursor, or of a co-reactant with Al or Zn, was found to raise the deposit steeply, to several layers. All four functionals put every checked deposition from a halide, a carbonyl or RuO4 too far uphill, by about half of its enthalpy's mean size, so a lack of growth, or etching, may be false even where they agree. This model missed our pass mark against published processes (70% of each outcome right, and temperatures within 50 K, better than guessing their median and 75% in order). So did an earlier version, whose cases guided its changes. It ran at its own doses, on flat faces, and is fitted to no case, but wasn't built blind to any. Growth counted, self-limited or not, at any temperature that the paper tried, unless one foreign solid stayed favoured. The figures are rev-vdW-DF2's. Its new cases are too few for a pass. Of 6 processes that grew the metal, it grew it in 3, but all of those are just old cases with one more dose. In 6 that grew an oxide or a nitride, it grew no metal, but nothing else either. For 7 precursors, its temperatures of decomposition were a mean 219 K from the published ones (42% of the absolute temperature; +162 K with its sign), or 120 K (23%; +40 K) if their carbon can become graphite, against 85 K for guessing their median. Many of the published ones are only upper bounds, and one is disputed. On the old cases, which are no test of the changes, it grew the metal in 19 of the 24 that did (RPBE in 4, and rev-vdW-DF2 in 2 if every adsorbate crowds every other), and wrongly in 3 of the 11 that didn't. It was off by 78 K (16%; +58 K) in 18 lowest reported temperatures of growth, against 47 K for guessing, and by 267 K (50%; +255 K) in 8 of decomposition, or 126 K (24%; +37 K) with graphite, against 86 K. Temperatures outside 50 to 650 °C count as those ends, and without graphite 9 of the 15 precursors didn't decompose below 650 °C. Most of the processes that grew the metal burn the ligands of Ru, Rh or Ir, and none confirms the model's growth from a chloride, or of a silicide or an aluminide. The model also missed our pass mark on published processes for Co, Cu, Ni, Pt, W and four nitrides, with no silicide or aluminide among them. They were listed beforehand, but the model was then changed after runs on closely related cycles, and a few weren't calculated. In rev-vdW-DF2 it grew the metal in 13 of 15 that did (7 if every adsorbate crowds every other, and 4 in RPBE), though two of those were only a Cu precursor's own decomposition. The count stayed at 13 until more of nitrogen's steps were added, which made it 14, but that came after these results had been seen, so the gain is no test. It grew the metal in just 2 of 12 more that had been set aside as poorer tests. It grew a conducting nitride in 2 of 10 that did, and only from 450 °C. Of 28 that gave an oxide, another nitride or nothing, it wrongly grew the conductor in 11 (4 with that crowding), and nothing in 14. With O₂ or O₃ as the only co-reactant, all 12 processes of Co, Cu, Ni and W really gave oxides, but it gave the metal in 7. It was off by a mean 122 K (23% of the absolute temperature; +89 K with its sign) in 11 lowest reported temperatures of growth, most of all on the nitrides, against 79 K for guessing their median. In 11 temperatures of decomposition, many only bounds and none on Cu or Ni, it was off by 264 K (51%; +264 K), or 135 K (26%; +84 K) with graphite, against 66 K. Those figures count as 650 °C the 2 that didn't grow below that, and the 7 that didn't decompose (1 with graphite)."], "members": [{"member": "NiAl(100)", "note": "Any metal from the precursor by itself grows at this compound face's rates, though it would soon cover the face, so such growth may be false. As the precursor lands, a ligand already lets go of much of its hold on the metal, so its binding includes that, and its first barriers aren't those of the whole molecule. Whether a search finds such a form is partly chance, and can make similar precursors' binding differ by over 2 eV. The precursor's carbon has no sink in the model's main runs, so any that stays shuts the face, and limits the growth by assumption. A lack of deposition by the precursor alone, or a window's upper end, is therefore no sign that it's stable. In the other limit, if its carbon can also become graphite with no barrier, which may be too easy, the precursor alone first goes on depositing at 450 °C in rev-vdW-DF2. Only bare C atoms and chains become graphite, so any other fragments can jam the face, and delay that by over 100 K.", "rev-vdW-DF2": 773.0, "optB88-vdW": 798.0}, {"member": "NiAl(110)", "note": "No temperature can be given in rev-vdW-DF2, r²SCAN+rVV10, optB88-vdW and RPBE. The precursor's carbon has no sink in the model's main runs, so any that stays shuts the face, and limits the growth by assumption. A lack of deposition by the precursor alone, or a window's upper end, is therefore no sign that it's stable. In the other limit, if its carbon can also become graphite with no barrier, which may be too easy, the precursor alone first goes on depositing at 400 °C in rev-vdW-DF2. Only bare C atoms and chains become graphite, so any other fragments can jam the face, and delay that by over 100 K."}, {"member": "Ni₂Al₃(10-11)", "note": "No temperature can be given in RPBE. Any metal from the precursor by itself grows at this compound face's rates, though it would soon cover the face, so such growth may be false. The precursor's carbon has no sink in the model's main runs, so any that stays shuts the face, and limits the growth by assumption. A lack of deposition by the precursor alone, or a window's upper end, is therefore no sign that it's stable. Only bare C atoms and chains become graphite, so any other fragments can jam the face, and delay that by over 100 K."}]}, {"quantity": "the lowest temperature at which one dose of the precursor by itself leaves a C atom a nm² in broken ligands, in K", "methods_and_checks": ["Our own mean-field simulations of thermal ALD on one face of the film, every 25 °C from 50 to 650 °C, with rate constants from plane-wave DFT: rev-vdW-DF2's structures and vibrations, and each functional's single points. Doses are 10 Pa of the precursor for 2 s and 100 Pa of each co-reactant for 10 s. optB88-vdW is close kin to rev-vdW-DF2, and RPBE has no dispersion, which can give a molecule a false barrier to landing. The model has only the film's own surface and buries free carbon only where a quantity says so, so it can miss the decomposition that ends a real window. It assumes that by-products never return, so that an uphill cycle can run, that a dose of Si or B limits itself, and that just one layer of a compound film can react in a cycle, and mixes freely. It also assumes that H and a co-reactant's own species don't crowd the precursor's, though in DFT's layers they do. Many windows rest on that, so a note gives rev-vdW-DF2's value with shared crowding where it differs. Each cycle has its own list of steps, whose choice can change a carbon-bearing precursor's growth hundreds of times, and decide whether there is any. A full layer can jam, since a step's products need their whole size in it, which can give a false lack of growth. Growth can be very sensitive to those sizes: making one residue 7% smaller cut one cycle's a hundredfold, and giving fragments that differ only in H their own sizes, in place of one, moved some onsets by over 200 K, in several functionals alike. Growth counts as the film's where it's near its composition, the precursor doesn't go on depositing with its residues, and no one foreign solid stays favoured, with over one atom a nm² of its foreign elements on the face, through all the doses (in unlimited growth, the precursor's) of the last cycle, or of most of the last ones where they swing. One usually is after some dose, so a real film may be impure. Growth doesn't count as self-limited where a longer dose of the precursor, or of a co-reactant with Al or Zn, was found to raise the deposit steeply, to several layers. All four functionals put every checked deposition from a halide, a carbonyl or RuO4 too far uphill, by about half of its enthalpy's mean size, so a lack of growth, or etching, may be false even where they agree. This model missed our pass mark against published processes (70% of each outcome right, and temperatures within 50 K, better than guessing their median and 75% in order). So did an earlier version, whose cases guided its changes. It ran at its own doses, on flat faces, and is fitted to no case, but wasn't built blind to any. Growth counted, self-limited or not, at any temperature that the paper tried, unless one foreign solid stayed favoured. The figures are rev-vdW-DF2's. Its new cases are too few for a pass. Of 6 processes that grew the metal, it grew it in 3, but all of those are just old cases with one more dose. In 6 that grew an oxide or a nitride, it grew no metal, but nothing else either. For 7 precursors, its temperatures of decomposition were a mean 219 K from the published ones (42% of the absolute temperature; +162 K with its sign), or 120 K (23%; +40 K) if their carbon can become graphite, against 85 K for guessing their median. Many of the published ones are only upper bounds, and one is disputed. On the old cases, which are no test of the changes, it grew the metal in 19 of the 24 that did (RPBE in 4, and rev-vdW-DF2 in 2 if every adsorbate crowds every other), and wrongly in 3 of the 11 that didn't. It was off by 78 K (16%; +58 K) in 18 lowest reported temperatures of growth, against 47 K for guessing, and by 267 K (50%; +255 K) in 8 of decomposition, or 126 K (24%; +37 K) with graphite, against 86 K. Temperatures outside 50 to 650 °C count as those ends, and without graphite 9 of the 15 precursors didn't decompose below 650 °C. Most of the processes that grew the metal burn the ligands of Ru, Rh or Ir, and none confirms the model's growth from a chloride, or of a silicide or an aluminide. The model also missed our pass mark on published processes for Co, Cu, Ni, Pt, W and four nitrides, with no silicide or aluminide among them. They were listed beforehand, but the model was then changed after runs on closely related cycles, and a few weren't calculated. In rev-vdW-DF2 it grew the metal in 13 of 15 that did (7 if every adsorbate crowds every other, and 4 in RPBE), though two of those were only a Cu precursor's own decomposition. The count stayed at 13 until more of nitrogen's steps were added, which made it 14, but that came after these results had been seen, so the gain is no test. It grew the metal in just 2 of 12 more that had been set aside as poorer tests. It grew a conducting nitride in 2 of 10 that did, and only from 450 °C. Of 28 that gave an oxide, another nitride or nothing, it wrongly grew the conductor in 11 (4 with that crowding), and nothing in 14. With O₂ or O₃ as the only co-reactant, all 12 processes of Co, Cu, Ni and W really gave oxides, but it gave the metal in 7. It was off by a mean 122 K (23% of the absolute temperature; +89 K with its sign) in 11 lowest reported temperatures of growth, most of all on the nitrides, against 79 K for guessing their median. In 11 temperatures of decomposition, many only bounds and none on Cu or Ni, it was off by 264 K (51%; +264 K), or 135 K (26%; +84 K) with graphite, against 66 K. Those figures count as 650 °C the 2 that didn't grow below that, and the 7 that didn't decompose (1 with graphite)."], "members": [{"member": "NiAl(100)", "note": "Perhaps lower in rev-vdW-DF2, r²SCAN+rVV10, optB88-vdW and RPBE. With shared crowding, 423 K. Any metal from the precursor by itself grows at this compound face's rates, though it would soon cover the face, so such growth may be false. As the precursor lands, a ligand already lets go of much of its hold on the metal, so its binding includes that, and its first barriers aren't those of the whole molecule. Whether a search finds such a form is partly chance, and can make similar precursors' binding differ by over 2 eV. The precursor's carbon has no sink in the model's main runs, so any that stays shuts the face, and limits the growth by assumption. A lack of deposition by the precursor alone, or a window's upper end, is therefore no sign that it's stable. In the other limit, if its carbon can also become graphite with no barrier, which may be too easy, the precursor alone first goes on depositing at 450 °C in rev-vdW-DF2. Only bare C atoms and chains become graphite, so any other fragments can jam the face, and delay that by over 100 K."}, {"member": "NiAl(110)", "note": "None up to 923 K in RPBE. Perhaps lower in r²SCAN+rVV10. The precursor's carbon has no sink in the model's main runs, so any that stays shuts the face, and limits the growth by assumption. A lack of deposition by the precursor alone, or a window's upper end, is therefore no sign that it's stable. In the other limit, if its carbon can also become graphite with no barrier, which may be too easy, the precursor alone first goes on depositing at 400 °C in rev-vdW-DF2. Only bare C atoms and chains become graphite, so any other fragments can jam the face, and delay that by over 100 K.", "rev-vdW-DF2": 423.0, "optB88-vdW": 473.0}, {"member": "Ni₂Al₃(10-11)", "note": "Perhaps lower in rev-vdW-DF2, r²SCAN+rVV10, optB88-vdW and RPBE. Any metal from the precursor by itself grows at this compound face's rates, though it would soon cover the face, so such growth may be false. The precursor's carbon has no sink in the model's main runs, so any that stays shuts the face, and limits the growth by assumption. A lack of deposition by the precursor alone, or a window's upper end, is therefore no sign that it's stable. Only bare C atoms and chains become graphite, so any other fragments can jam the face, and delay that by over 100 K."}]}, {"quantity": "the lowest temperature at which the precursor by itself goes on depositing if its carbon can also become graphite with no barrier, in K", "methods_and_checks": ["Our own mean-field simulations of thermal ALD on one face of the film, every 25 °C from 50 to 650 °C, with rate constants from plane-wave DFT: rev-vdW-DF2's structures and vibrations, and each functional's single points. Doses are 10 Pa of the precursor for 2 s and 100 Pa of each co-reactant for 10 s. optB88-vdW is close kin to rev-vdW-DF2, and RPBE has no dispersion, which can give a molecule a false barrier to landing. The model has only the film's own surface and buries free carbon only where a quantity says so, so it can miss the decomposition that ends a real window. It assumes that by-products never return, so that an uphill cycle can run, that a dose of Si or B limits itself, and that just one layer of a compound film can react in a cycle, and mixes freely. It also assumes that H and a co-reactant's own species don't crowd the precursor's, though in DFT's layers they do. Many windows rest on that, so a note gives rev-vdW-DF2's value with shared crowding where it differs. Each cycle has its own list of steps, whose choice can change a carbon-bearing precursor's growth hundreds of times, and decide whether there is any. A full layer can jam, since a step's products need their whole size in it, which can give a false lack of growth. Growth can be very sensitive to those sizes: making one residue 7% smaller cut one cycle's a hundredfold, and giving fragments that differ only in H their own sizes, in place of one, moved some onsets by over 200 K, in several functionals alike. Growth counts as the film's where it's near its composition, the precursor doesn't go on depositing with its residues, and no one foreign solid stays favoured, with over one atom a nm² of its foreign elements on the face, through all the doses (in unlimited growth, the precursor's) of the last cycle, or of most of the last ones where they swing. One usually is after some dose, so a real film may be impure. Growth doesn't count as self-limited where a longer dose of the precursor, or of a co-reactant with Al or Zn, was found to raise the deposit steeply, to several layers. All four functionals put every checked deposition from a halide, a carbonyl or RuO4 too far uphill, by about half of its enthalpy's mean size, so a lack of growth, or etching, may be false even where they agree. This model missed our pass mark against published processes (70% of each outcome right, and temperatures within 50 K, better than guessing their median and 75% in order). So did an earlier version, whose cases guided its changes. It ran at its own doses, on flat faces, and is fitted to no case, but wasn't built blind to any. Growth counted, self-limited or not, at any temperature that the paper tried, unless one foreign solid stayed favoured. The figures are rev-vdW-DF2's. Its new cases are too few for a pass. Of 6 processes that grew the metal, it grew it in 3, but all of those are just old cases with one more dose. In 6 that grew an oxide or a nitride, it grew no metal, but nothing else either. For 7 precursors, its temperatures of decomposition were a mean 219 K from the published ones (42% of the absolute temperature; +162 K with its sign), or 120 K (23%; +40 K) if their carbon can become graphite, against 85 K for guessing their median. Many of the published ones are only upper bounds, and one is disputed. On the old cases, which are no test of the changes, it grew the metal in 19 of the 24 that did (RPBE in 4, and rev-vdW-DF2 in 2 if every adsorbate crowds every other), and wrongly in 3 of the 11 that didn't. It was off by 78 K (16%; +58 K) in 18 lowest reported temperatures of growth, against 47 K for guessing, and by 267 K (50%; +255 K) in 8 of decomposition, or 126 K (24%; +37 K) with graphite, against 86 K. Temperatures outside 50 to 650 °C count as those ends, and without graphite 9 of the 15 precursors didn't decompose below 650 °C. Most of the processes that grew the metal burn the ligands of Ru, Rh or Ir, and none confirms the model's growth from a chloride, or of a silicide or an aluminide. The model also missed our pass mark on published processes for Co, Cu, Ni, Pt, W and four nitrides, with no silicide or aluminide among them. They were listed beforehand, but the model was then changed after runs on closely related cycles, and a few weren't calculated. In rev-vdW-DF2 it grew the metal in 13 of 15 that did (7 if every adsorbate crowds every other, and 4 in RPBE), though two of those were only a Cu precursor's own decomposition. The count stayed at 13 until more of nitrogen's steps were added, which made it 14, but that came after these results had been seen, so the gain is no test. It grew the metal in just 2 of 12 more that had been set aside as poorer tests. It grew a conducting nitride in 2 of 10 that did, and only from 450 °C. Of 28 that gave an oxide, another nitride or nothing, it wrongly grew the conductor in 11 (4 with that crowding), and nothing in 14. With O₂ or O₃ as the only co-reactant, all 12 processes of Co, Cu, Ni and W really gave oxides, but it gave the metal in 7. It was off by a mean 122 K (23% of the absolute temperature; +89 K with its sign) in 11 lowest reported temperatures of growth, most of all on the nitrides, against 79 K for guessing their median. In 11 temperatures of decomposition, many only bounds and none on Cu or Ni, it was off by 264 K (51%; +264 K), or 135 K (26%; +84 K) with graphite, against 66 K. Those figures count as 650 °C the 2 that didn't grow below that, and the 7 that didn't decompose (1 with graphite)."], "members": [{"member": "NiAl(100)", "note": "With shared crowding, 773 K. Any metal from the precursor by itself grows at this compound face's rates, though it would soon cover the face, so such growth may be false. As the precursor lands, a ligand already lets go of much of its hold on the metal, so its binding includes that, and its first barriers aren't those of the whole molecule. Whether a search finds such a form is partly chance, and can make similar precursors' binding differ by over 2 eV. The precursor's carbon has no sink in the model's main runs, so any that stays shuts the face, and limits the growth by assumption. A lack of deposition by the precursor alone, or a window's upper end, is therefore no sign that it's stable. In the other limit, if its carbon can also become graphite with no barrier, which may be too easy, the precursor alone first goes on depositing at 450 °C in rev-vdW-DF2. Only bare C atoms and chains become graphite, so any other fragments can jam the face, and delay that by over 100 K.", "rev-vdW-DF2": 723.0, "r²SCAN+rVV10": 723.0, "optB88-vdW": 698.0, "RPBE": 698.0}, {"member": "NiAl(110)", "note": "No temperature can be given in RPBE. The precursor's carbon has no sink in the model's main runs, so any that stays shuts the face, and limits the growth by assumption. A lack of deposition by the precursor alone, or a window's upper end, is therefore no sign that it's stable. In the other limit, if its carbon can also become graphite with no barrier, which may be too easy, the precursor alone first goes on depositing at 400 °C in rev-vdW-DF2. Only bare C atoms and chains become graphite, so any other fragments can jam the face, and delay that by over 100 K.", "rev-vdW-DF2": 673.0, "r²SCAN+rVV10": 648.0, "optB88-vdW": 698.0}, {"member": "Ni₂Al₃(10-11)", "note": "With shared crowding, 798 K. Any metal from the precursor by itself grows at this compound face's rates, though it would soon cover the face, so such growth may be false. The precursor's carbon has no sink in the model's main runs, so any that stays shuts the face, and limits the growth by assumption. A lack of deposition by the precursor alone, or a window's upper end, is therefore no sign that it's stable. Only bare C atoms and chains become graphite, so any other fragments can jam the face, and delay that by over 100 K."}]}, {"quantity": "the width of the film's window of self-limited growth up to 400 °C, in K (25 for each temperature in it)", "methods_and_checks": ["Our own mean-field simulations of thermal ALD on one face of the film, every 25 °C from 50 to 650 °C, with rate constants from plane-wave DFT: rev-vdW-DF2's structures and vibrations, and each functional's single points. Doses are 10 Pa of the precursor for 2 s and 100 Pa of each co-reactant for 10 s. optB88-vdW is close kin to rev-vdW-DF2, and RPBE has no dispersion, which can give a molecule a false barrier to landing. The model has only the film's own surface and buries free carbon only where a quantity says so, so it can miss the decomposition that ends a real window. It assumes that by-products never return, so that an uphill cycle can run, that a dose of Si or B limits itself, and that just one layer of a compound film can react in a cycle, and mixes freely. It also assumes that H and a co-reactant's own species don't crowd the precursor's, though in DFT's layers they do. Many windows rest on that, so a note gives rev-vdW-DF2's value with shared crowding where it differs. Each cycle has its own list of steps, whose choice can change a carbon-bearing precursor's growth hundreds of times, and decide whether there is any. A full layer can jam, since a step's products need their whole size in it, which can give a false lack of growth. Growth can be very sensitive to those sizes: making one residue 7% smaller cut one cycle's a hundredfold, and giving fragments that differ only in H their own sizes, in place of one, moved some onsets by over 200 K, in several functionals alike. Growth counts as the film's where it's near its composition, the precursor doesn't go on depositing with its residues, and no one foreign solid stays favoured, with over one atom a nm² of its foreign elements on the face, through all the doses (in unlimited growth, the precursor's) of the last cycle, or of most of the last ones where they swing. One usually is after some dose, so a real film may be impure. Growth doesn't count as self-limited where a longer dose of the precursor, or of a co-reactant with Al or Zn, was found to raise the deposit steeply, to several layers. All four functionals put every checked deposition from a halide, a carbonyl or RuO4 too far uphill, by about half of its enthalpy's mean size, so a lack of growth, or etching, may be false even where they agree. This model missed our pass mark against published processes (70% of each outcome right, and temperatures within 50 K, better than guessing their median and 75% in order). So did an earlier version, whose cases guided its changes. It ran at its own doses, on flat faces, and is fitted to no case, but wasn't built blind to any. Growth counted, self-limited or not, at any temperature that the paper tried, unless one foreign solid stayed favoured. The figures are rev-vdW-DF2's. Its new cases are too few for a pass. Of 6 processes that grew the metal, it grew it in 3, but all of those are just old cases with one more dose. In 6 that grew an oxide or a nitride, it grew no metal, but nothing else either. For 7 precursors, its temperatures of decomposition were a mean 219 K from the published ones (42% of the absolute temperature; +162 K with its sign), or 120 K (23%; +40 K) if their carbon can become graphite, against 85 K for guessing their median. Many of the published ones are only upper bounds, and one is disputed. On the old cases, which are no test of the changes, it grew the metal in 19 of the 24 that did (RPBE in 4, and rev-vdW-DF2 in 2 if every adsorbate crowds every other), and wrongly in 3 of the 11 that didn't. It was off by 78 K (16%; +58 K) in 18 lowest reported temperatures of growth, against 47 K for guessing, and by 267 K (50%; +255 K) in 8 of decomposition, or 126 K (24%; +37 K) with graphite, against 86 K. Temperatures outside 50 to 650 °C count as those ends, and without graphite 9 of the 15 precursors didn't decompose below 650 °C. Most of the processes that grew the metal burn the ligands of Ru, Rh or Ir, and none confirms the model's growth from a chloride, or of a silicide or an aluminide. The model also missed our pass mark on published processes for Co, Cu, Ni, Pt, W and four nitrides, with no silicide or aluminide among them. They were listed beforehand, but the model was then changed after runs on closely related cycles, and a few weren't calculated. In rev-vdW-DF2 it grew the metal in 13 of 15 that did (7 if every adsorbate crowds every other, and 4 in RPBE), though two of those were only a Cu precursor's own decomposition. The count stayed at 13 until more of nitrogen's steps were added, which made it 14, but that came after these results had been seen, so the gain is no test. It grew the metal in just 2 of 12 more that had been set aside as poorer tests. It grew a conducting nitride in 2 of 10 that did, and only from 450 °C. Of 28 that gave an oxide, another nitride or nothing, it wrongly grew the conductor in 11 (4 with that crowding), and nothing in 14. With O₂ or O₃ as the only co-reactant, all 12 processes of Co, Cu, Ni and W really gave oxides, but it gave the metal in 7. It was off by a mean 122 K (23% of the absolute temperature; +89 K with its sign) in 11 lowest reported temperatures of growth, most of all on the nitrides, against 79 K for guessing their median. In 11 temperatures of decomposition, many only bounds and none on Cu or Ni, it was off by 264 K (51%; +264 K), or 135 K (26%; +84 K) with graphite, against 66 K. Those figures count as 650 °C the 2 that didn't grow below that, and the 7 that didn't decompose (1 with graphite)."], "members": [{"member": "NiAl(100)", "note": "Any metal from the precursor by itself grows at this compound face's rates, though it would soon cover the face, so such growth may be false. As the precursor lands, a ligand already lets go of much of its hold on the metal, so its binding includes that, and its first barriers aren't those of the whole molecule. Whether a search finds such a form is partly chance, and can make similar precursors' binding differ by over 2 eV. The precursor's carbon has no sink in the model's main runs, so any that stays shuts the face, and limits the growth by assumption. A lack of deposition by the precursor alone, or a window's upper end, is therefore no sign that it's stable. In the other limit, if its carbon can also become graphite with no barrier, which may be too easy, the precursor alone first goes on depositing at 450 °C in rev-vdW-DF2. Only bare C atoms and chains become graphite, so any other fragments can jam the face, and delay that by over 100 K. At 375 °C in optB88-vdW the cycles don't settle, but swing, and their mean is given. Such swings need the model's uniform layer, and may not be real.", "rev-vdW-DF2": 0.0, "r²SCAN+rVV10": 0.0, "optB88-vdW": 0.0, "RPBE": 0.0}, {"member": "NiAl(110)", "note": "The precursor's carbon has no sink in the model's main runs, so any that stays shuts the face, and limits the growth by assumption. A lack of deposition by the precursor alone, or a window's upper end, is therefore no sign that it's stable. In the other limit, if its carbon can also become graphite with no barrier, which may be too easy, the precursor alone first goes on depositing at 400 °C in rev-vdW-DF2. Only bare C atoms and chains become graphite, so any other fragments can jam the face, and delay that by over 100 K. Growth counts as self-limited at 525 to 600 °C in r²SCAN+rVV10, but may not be saturated, since at up to 100 K less the deposit rises steeply with a longer dose. At 200 °C in r²SCAN+rVV10 the cycles don't settle, but swing, and their mean is given. Such swings need the model's uniform layer, and may not be real.", "rev-vdW-DF2": 0.0, "r²SCAN+rVV10": 0.0, "optB88-vdW": 0.0, "RPBE": 0.0}, {"member": "Ni₂Al₃(10-11)", "note": "Any metal from the precursor by itself grows at this compound face's rates, though it would soon cover the face, so such growth may be false. The precursor's carbon has no sink in the model's main runs, so any that stays shuts the face, and limits the growth by assumption. A lack of deposition by the precursor alone, or a window's upper end, is therefore no sign that it's stable. Only bare C atoms and chains become graphite, so any other fragments can jam the face, and delay that by over 100 K. At 375 to 400 °C in rev-vdW-DF2; 400 °C in optB88-vdW the cycles don't settle, but swing, and their mean is given. Such swings need the model's uniform layer, and may not be real.", "rev-vdW-DF2": 0.0, "r²SCAN+rVV10": 0.0, "optB88-vdW": 0.0, "RPBE": 0.0}], "agreement": {"margin": 25.0, "all methods but RPBE": {"on_each_member's_sign": {"agree": 0, "disagree": 0, "too_close_to_tell": 3}, "on_each_pair's_order": {"agree": 0, "disagree": 0, "too_close_to_tell": 3}}, "all methods": {"on_each_member's_sign": {"agree": 0, "disagree": 0, "too_close_to_tell": 3}, "on_each_pair's_order": {"agree": 0, "disagree": 0, "too_close_to_tell": 3}}, "r²SCAN+rVV10 against rev-vdW-DF2": {"on_each_member's_sign": {"agree": 0, "disagree": 0, "too_close_to_tell": 3}, "on_each_pair's_order": {"agree": 0, "disagree": 0, "too_close_to_tell": 3}, "mean_difference": 0.0, "mean_absolute_difference_as_percent_of_the_mean_size": null, "mean_absolute_difference_in_changes_between_members_as_percent_of_their_mean_size": null}, "optB88-vdW against rev-vdW-DF2": {"on_each_member's_sign": {"agree": 0, "disagree": 0, "too_close_to_tell": 3}, "on_each_pair's_order": {"agree": 0, "disagree": 0, "too_close_to_tell": 3}, "mean_difference": 0.0, "mean_absolute_difference_as_percent_of_the_mean_size": null, "mean_absolute_difference_in_changes_between_members_as_percent_of_their_mean_size": null}, "RPBE against rev-vdW-DF2": {"on_each_member's_sign": {"agree": 0, "disagree": 0, "too_close_to_tell": 3}, "on_each_pair's_order": {"agree": 0, "disagree": 0, "too_close_to_tell": 3}, "mean_difference": 0.0, "mean_absolute_difference_as_percent_of_the_mean_size": null, "mean_absolute_difference_in_changes_between_members_as_percent_of_their_mean_size": null}}}]}